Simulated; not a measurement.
{"material": "P4₂/nmc HfO₂(001) on P6₃/mmc BN(0001)", "family": "junctions of semiconductors and insulators", "design": {"substrate": "BN", "film": "HfO2 P4_2/nmc", "fit": 1}, "method": "One abrupt interface between two stoichiometric slabs in vacuum, at 0 K, with the film strained to the substrate. Indices are on the axes of each space group's standard setting. Each crystal was relaxed beforehand in r²SCAN+rVV10 in VASP. The learned potential PET-MAD ranked its faces and endings, and with D3 chose the arrangement, and but for magnetic metals and some other magnets set the film's thinning and inner displacements and each slab's far face, which DFT holds as they are. r²SCAN+rVV10 in our DFT code (PAW, 480 eV, dipole correction) relaxed up to 6 Å on each side of the interface, and the same atoms of each slab alone, for up to three pairs of endings. The values are those of the pair with the highest work of separation less the cost of its two cuts, which is the potential's less what the bare slabs gain in DFT. Band edges are those of the unstrained bulk crystals in HSE06, plus any spin–orbit shift from r²SCAN in VASP, lined up by the atoms' potentials in each slab's middle, and followed to the interface along any field there.", "check_against_measurements": {"summary": "The valence offsets were compared with published measurements on 103 pairs, whatever face was measured, and the conduction offsets on 40, many of them derived from measured gaps. They were 0.91 and 0.93 eV off (root mean square). Half of the valence offsets were within 0.38 eV, but 19 missed by over 1 eV, and the worst by 3.9 eV. Sorted afterwards, those with a face that is said to be made neutral by a partly filled plane, or with a warning of a field, did no better than predicting no change, and those with a gap of over 6 eV were about 1.2 eV off. The work and the dipole are unchecked. About a fifth of the library was added after this comparison: most of its magnets, ordered alloys and semimetals, every crystal of over 24 atoms, and those with Pr, Nd or a noble gas.", "properties": {"valence offset": {"bar": "missed, with a mean error in a change of 0.92 eV, against a bar of 0.35 and 1.76 for predicting no change", "least_change_taken_as_resolved": "0.95 eV"}, "conduction offset": {"bar": "missed, with a mean error in a change of 0.70 eV, against a bar of 0.35 and 1.42 for predicting no change", "least_change_taken_as_resolved": "0.95 eV"}}}, "warnings": ["Nothing tests how far the two crystals would react in time, or whether this interface could be grown. Other faces, endings or oxygen contents can give very different values."], "substrate": {"formula": "BN", "space_group": "P6_3/mmc", "lattice_lengths_A": [2.502, 2.502, 6.471], "face": "(0001)", "cells_in_the_ending": 1, "outer_planes_before_relaxing": "BN, BN at 3.2 Å", "on_the_relaxed_bare_face": "each element's outermost atom lies at a depth of 0.0 Å for B and 0.0 Å for N", "hse06_gap_eV": 5.52, "r2scan_rvv10_gap_without_spin_orbit_coupling_eV": 4.72, "spin_orbit_coupling_included": false, "bare_ionisation_energy_eV": 6.58, "bare_electron_affinity_eV": 1.07}, "film": {"formula": "HfO2", "space_group": "P4_2/nmc", "lattice_lengths_A": [3.564, 3.564, 5.152], "face": "(001)", "cells_in_the_ending": 1, "outer_planes_before_relaxing": "O, Hf at 1.0 Å, O at 2.1 Å, O at 2.6 Å", "on_the_relaxed_bare_face": "each element's outermost atom lies at a depth of 0.0 Å for O and 0.9 Å for Hf", "note": "The lattice lengths are the unstrained crystal's, and the bare levels the strained film's.", "hse06_gap_eV": 6.3, "r2scan_rvv10_gap_without_spin_orbit_coupling_eV": 5.16, "spin_orbit_coupling_included": true, "bare_ionisation_energy_eV": 8.98, "bare_electron_affinity_eV": 2.67}, "fit": "5 cells of HfO₂(001) on 12 of BN(0001), with [110] along [11-20], in 65.1 Å² and 249 atoms; the film is strained by +3.2% and −0.7% in the plane and −0.2% along its normal", "values": {"valence_offset_eV": -2.25, "conduction_offset_eV": -1.47, "work_of_separation_J_per_m2": 0.33, "shortest_distance_across_A": 2.92, "interface_dipole_eV": 0.14, "alignment": "staggered (type II), with the lower conduction edge in HfO₂ and the higher valence edge in BN"}, "standard_errors": {}, "definitions": {"valence_offset_eV": "The film's valence edge less the substrate's.", "conduction_offset_eV": "The film's conduction edge less the substrate's.", "work_of_separation_J_per_m2": "The energy to part the interface into two relaxed slabs, with the film still strained.", "shortest_distance_across_A": "The shortest distance between an atom of the substrate and one of the film.", "interface_dipole_eV": "How far joining raises the film's levels against the substrate's, from where a common vacuum level puts them."}, "search": ["the learned potential PET-MAD, with D3's dispersion, relaxed 32 placings, and has a work of separation of 0.37 J/m² for this one", "BN ends, before relaxing and in one cell of its face, in BN, BN at 3.2 Å", "HfO₂ ends, before relaxing and in one cell of its face, in O, Hf at 1.0 Å, O at 2.1 Å, O at 2.6 Å"], "other_endings": [], "bonding": "shortest distance across 2.92 Å (O–B, the film's atom first); contacts within 1.17 times their covalent radii and 0.7 Å of both atoms' shortest: none", "structure": {"cell_A": [[5.005, 0.0, 0.0], [-2.502, 13.002, 0.0], [0.0, 0.0, 50.4]], "symbols": "B N B N B N B N B N B N B N B N B N B N B N B N B N B N B N B N B N B N B N B N B N B N B N B N B N B N B N B N B N B N B N B N B N B N B N B N B N B N B N B N B N B N B N B N B N B N B N B N B N B N B N B N B N B N B N B N B N B N B N B N B N B N B N B N B N B N B N B N B N B N B N B N O Hf O O Hf O O Hf O O Hf O O Hf O O Hf O O Hf O O Hf O O Hf O O Hf O O Hf O O Hf O O Hf O O Hf O O Hf O O Hf O O Hf O O Hf O O Hf O O Hf O O Hf O O Hf O O Hf O O Hf O O Hf O O Hf O O Hf O O Hf O O Hf O O Hf O O Hf O O Hf O O Hf O O Hf O O Hf O", "substrate_atoms": 144, "positions_from_the_learned_potential_A": [[0.02, 1.44, 6.67], [1.27, 0.72, 6.67], [1.24, 0.71, 9.99], [-0.01, 1.44, 9.99], [0.0, 1.44, 13.36], [1.25, 0.72, 13.36], [1.25, 0.72, 16.6], [0.0, 1.44, 16.6], [0.03, 1.48, 19.96], [1.28, 0.76, 19.96], [1.32, 0.82, 23.31], [0.07, 1.54, 23.29], [2.52, 1.44, 6.67], [3.77, 0.72, 6.67], [3.74, 0.71, 9.99], [2.49, 1.44, 9.99], [2.5, 1.44, 13.36], [3.75, 0.72, 13.36], [3.75, 0.72, 16.6], [2.5, 1.44, 16.6], [2.53, 1.48, 19.97], [3.79, 0.76, 19.96], [3.83, 0.82, 23.32], [2.57, 1.54, 23.34], [1.27, 3.61, 6.67], [2.52, 2.89, 6.67], [2.49, 2.88, 9.99], [1.24, 3.6, 9.99], [1.25, 3.61, 13.36], [2.5, 2.89, 13.36], [2.5, 2.89, 16.6], [1.25, 3.61, 16.6], [1.28, 3.65, 19.96], [2.53, 2.92, 19.96], [2.57, 2.99, 23.35], [1.32, 3.71, 23.31], [0.02, 5.78, 6.67], [1.27, 5.06, 6.67], [1.24, 5.05, 9.99], [-0.01, 5.77, 9.99], [0.0, 5.78, 13.36], [1.25, 5.06, 13.36], [1.25, 5.06, 16.6], [0.0, 5.78, 16.6], [0.03, 5.81, 19.95], [1.28, 5.09, 19.95], [1.32, 5.15, 23.29], [0.07, 5.88, 23.21], [-1.23, 7.95, 6.67], [0.02, 7.22, 6.67], [-0.01, 7.21, 9.99], [-1.26, 7.94, 9.99], [-1.25, 7.95, 13.36], [0.0, 7.22, 13.36], [0.0, 7.22, 16.6], [-1.25, 7.95, 16.6], [-1.22, 7.98, 19.94], [0.03, 7.26, 19.94], [0.07, 7.32, 23.23], [-1.18, 8.04, 23.23], [3.77, 3.61, 6.67], [0.02, 2.89, 6.67], [-0.01, 2.88, 9.99], [3.74, 3.6, 9.99], [3.75, 3.61, 13.36], [0.0, 2.89, 13.36], [0.0, 2.89, 16.6], [3.75, 3.61, 16.6], [3.79, 3.65, 19.96], [0.03, 2.92, 19.96], [0.07, 2.99, 23.3], [3.83, 3.71, 23.31], [2.52, 5.78, 6.67], [3.77, 5.06, 6.67], [3.74, 5.05, 9.99], [2.49, 5.77, 9.99], [2.5, 5.78, 13.36], [3.75, 5.06, 13.36], [3.75, 5.06, 16.6], [2.5, 5.78, 16.6], [2.53, 5.81, 19.95], [3.79, 5.09, 19.95], [3.83, 5.16, 23.28], [2.57, 5.88, 23.31], [1.27, 7.95, 6.67], [2.52, 7.22, 6.67], [2.49, 7.21, 9.99], [1.24, 7.94, 9.99], [1.25, 7.95, 13.36], [2.5, 7.22, 13.36], [2.5, 7.22, 16.6], [1.25, 7.95, 16.6], [1.28, 7.98, 19.94], [2.53, 7.26, 19.94], [2.57, 7.32, 23.27], [1.32, 8.04, 23.25], [0.02, 10.11, 6.67], [1.27, 9.39, 6.67], [1.24, 9.38, 9.99], [-0.01, 10.1, 9.99], [0.0, 10.11, 13.36], [1.25, 9.39, 13.36], [1.25, 9.39, 16.6], [0.0, 10.11, 16.6], [0.03, 10.15, 19.95], [1.28, 9.43, 19.94], [1.32, 9.49, 23.26], [0.07, 10.21, 23.23], [-1.23, 12.28, 6.67], [0.02, 11.56, 6.67], [-0.01, 11.55, 9.99], [-1.26, 12.27, 9.99], [-1.25, 12.28, 13.36], [0.0, 11.56, 13.36], [0.0, 11.56, 16.6], [-1.25, 12.28, 16.6], [-1.22, 12.31, 19.96], [0.03, 11.59, 19.95], [0.07, 11.65, 23.29], [-1.18, 12.38, 23.27], [2.52, 10.11, 6.67], [-1.23, 9.39, 6.67], [-1.26, 9.38, 9.99], [2.49, 10.1, 9.99], [2.5, 10.11, 13.36], [-1.25, 9.39, 13.36], [-1.25, 9.39, 16.6], [2.5, 10.11, 16.6], [2.53, 10.15, 19.95], [-1.22, 9.43, 19.94], [-1.18, 9.49, 23.24], [2.57, 10.21, 23.28], [1.27, 12.28, 6.67], [2.52, 11.56, 6.67], [2.49, 11.55, 9.99], [1.24, 12.27, 9.99], [1.25, 12.28, 13.36], [2.5, 11.56, 13.36], [2.5, 11.56, 16.6], [1.25, 12.28, 16.6], [1.28, 12.31, 19.96], [2.53, 11.59, 19.95], [2.58, 11.66, 23.29], [1.32, 12.38, 23.31], [2.15, 10.24, 43.73], [-1.61, 8.94, 42.81], [2.15, 7.63, 41.9], [2.15, 10.24, 41.13], [0.88, 8.96, 40.18], [2.15, 7.67, 39.2], [2.15, 10.28, 38.57], [-1.62, 8.97, 37.58], [2.14, 7.67, 36.56], [2.14, 10.26, 36.03], [0.89, 8.97, 35.01], [2.14, 7.67, 33.99], [2.14, 10.27, 33.46], [-1.62, 8.97, 32.44], [2.22, 7.59, 31.44], [2.22, 10.2, 30.8], [0.89, 8.95, 29.85], [2.36, 7.85, 28.91], [2.53, 10.68, 28.0], [-1.06, 9.56, 27.12], [2.65, 8.23, 26.21], [-0.36, 2.44, 43.73], [0.89, 1.14, 42.81], [2.15, 12.84, 41.9], [-0.35, 2.44, 41.13], [3.38, 1.15, 40.18], [2.15, 12.88, 39.2], [-0.35, 2.48, 38.57], [0.89, 1.17, 37.58], [2.14, 12.87, 36.56], [-0.36, 2.46, 36.03], [3.39, 1.17, 35.01], [2.14, 12.87, 33.99], [-0.36, 2.47, 33.46], [0.89, 1.17, 32.44], [2.21, 12.79, 31.44], [-0.28, 2.4, 30.8], [3.39, 1.15, 29.86], [4.86, 0.04, 28.92], [0.03, 2.88, 28.0], [1.45, 1.76, 27.13], [0.15, 0.43, 26.22], [-0.36, 12.84, 43.73], [0.89, 11.54, 42.81], [-0.35, 10.23, 41.9], [-0.35, 12.84, 41.13], [-1.63, 11.56, 40.18], [-0.35, 10.28, 39.2], [-0.35, 12.88, 38.57], [0.89, 11.57, 37.58], [-0.36, 10.27, 36.56], [-0.36, 12.87, 36.03], [-1.62, 11.57, 35.01], [-0.36, 10.27, 33.99], [-0.36, 12.87, 33.46], [0.89, 11.57, 32.44], [-0.29, 10.2, 31.44], [-0.28, 12.81, 30.8], [-1.61, 11.55, 29.86], [-0.14, 10.46, 28.9], [2.52, 0.29, 28.01], [1.44, 12.16, 27.14], [0.14, 10.85, 26.21], [-0.36, 7.64, 43.73], [0.89, 6.34, 42.81], [-0.35, 5.03, 41.9], [-0.35, 7.64, 41.13], [3.38, 6.36, 40.18], [-0.35, 5.07, 39.2], [-0.35, 7.68, 38.57], [0.89, 6.37, 37.58], [-0.36, 5.07, 36.56], [-0.36, 7.66, 36.03], [3.39, 6.37, 35.01], [-0.36, 5.07, 33.99], [-0.36, 7.67, 33.46], [0.89, 6.37, 32.44], [-0.29, 5.0, 31.44], [-0.28, 7.61, 30.8], [3.39, 6.35, 29.86], [-0.15, 5.25, 28.92], [0.03, 8.09, 27.99], [1.44, 6.95, 27.13], [0.14, 5.63, 26.23], [2.15, 5.04, 43.73], [3.4, 3.74, 42.81], [2.15, 2.43, 41.9], [2.15, 5.04, 41.13], [0.88, 3.76, 40.18], [2.15, 2.47, 39.2], [2.15, 5.08, 38.57], [3.39, 3.77, 37.58], [2.14, 2.46, 36.56], [2.14, 5.06, 36.03], [0.89, 3.77, 35.01], [2.14, 2.47, 33.99], [2.14, 5.07, 33.46], [3.39, 3.77, 32.44], [2.22, 2.39, 31.44], [2.22, 5.0, 30.8], [0.89, 3.75, 29.86], [2.37, 2.66, 28.91], [2.52, 5.48, 28.01], [3.94, 4.35, 27.14], [2.65, 3.03, 26.21]], "relaxed_positions_A": [[0.02, 1.44, 6.67], [1.27, 0.72, 6.67], [1.24, 0.71, 9.99], [-0.01, 1.44, 9.99], [0.0, 1.44, 13.36], [1.25, 0.72, 13.36], [1.25, 0.72, 16.6], [0.0, 1.44, 16.6], [0.03, 1.48, 19.94], [1.28, 0.76, 19.94], [1.32, 0.81, 23.28], [0.07, 1.53, 23.26], [2.52, 1.44, 6.67], [3.77, 0.72, 6.67], [3.74, 0.71, 9.99], [2.49, 1.44, 9.99], [2.5, 1.44, 13.36], [3.75, 0.72, 13.36], [3.75, 0.72, 16.6], [2.5, 1.44, 16.6], [2.54, 1.48, 19.94], [3.79, 0.76, 19.94], [3.82, 0.81, 23.3], [2.57, 1.53, 23.31], [1.27, 3.61, 6.67], [2.52, 2.89, 6.67], [2.49, 2.88, 9.99], [1.24, 3.6, 9.99], [1.25, 3.61, 13.36], [2.5, 2.89, 13.36], [2.5, 2.89, 16.6], [1.25, 3.61, 16.6], [1.28, 3.65, 19.93], [2.54, 2.93, 19.94], [2.57, 2.98, 23.3], [1.32, 3.7, 23.26], [0.02, 5.78, 6.67], [1.27, 5.06, 6.67], [1.24, 5.05, 9.99], [-0.01, 5.77, 9.99], [0.0, 5.78, 13.36], [1.25, 5.06, 13.36], [1.25, 5.06, 16.6], [0.0, 5.78, 16.6], [0.03, 5.82, 19.92], [1.28, 5.09, 19.92], [1.32, 5.14, 23.24], [0.07, 5.87, 23.17], [-1.23, 7.95, 6.67], [0.02, 7.22, 6.67], [-0.01, 7.21, 9.99], [-1.26, 7.94, 9.99], [-1.25, 7.95, 13.36], [0.0, 7.22, 13.36], [0.0, 7.22, 16.6], [-1.25, 7.95, 16.6], [-1.22, 7.98, 19.92], [0.03, 7.26, 19.92], [0.07, 7.31, 23.19], [-1.18, 8.03, 23.19], [3.77, 3.61, 6.67], [0.02, 2.89, 6.67], [-0.01, 2.88, 9.99], [3.74, 3.6, 9.99], [3.75, 3.61, 13.36], [0.0, 2.89, 13.36], [0.0, 2.89, 16.6], [3.75, 3.61, 16.6], [3.79, 3.65, 19.93], [0.03, 2.93, 19.94], [0.07, 2.98, 23.26], [3.82, 3.7, 23.27], [2.52, 5.78, 6.67], [3.77, 5.06, 6.67], [3.74, 5.05, 9.99], [2.49, 5.77, 9.99], [2.5, 5.78, 13.36], [3.75, 5.06, 13.36], [3.75, 5.06, 16.6], [2.5, 5.78, 16.6], [2.54, 5.82, 19.92], [3.79, 5.09, 19.93], [3.82, 5.15, 23.24], [2.57, 5.87, 23.28], [1.27, 7.95, 6.67], [2.52, 7.22, 6.67], [2.49, 7.21, 9.99], [1.24, 7.94, 9.99], [1.25, 7.95, 13.36], [2.5, 7.22, 13.36], [2.5, 7.22, 16.6], [1.25, 7.95, 16.6], [1.28, 7.98, 19.92], [2.54, 7.26, 19.92], [2.57, 7.31, 23.24], [1.32, 8.03, 23.23], [0.02, 10.11, 6.67], [1.27, 9.39, 6.67], [1.24, 9.38, 9.99], [-0.01, 10.1, 9.99], [0.0, 10.11, 13.36], [1.25, 9.39, 13.36], [1.25, 9.39, 16.6], [0.0, 10.11, 16.6], [0.03, 10.15, 19.92], [1.28, 9.43, 19.92], [1.32, 9.48, 23.23], [0.07, 10.2, 23.2], [-1.23, 12.28, 6.67], [0.02, 11.56, 6.67], [-0.01, 11.55, 9.99], [-1.26, 12.27, 9.99], [-1.25, 12.28, 13.36], [0.0, 11.56, 13.36], [0.0, 11.56, 16.6], [-1.25, 12.28, 16.6], [-1.22, 12.32, 19.93], [0.03, 11.6, 19.93], [0.07, 11.64, 23.26], [-1.18, 12.37, 23.26], [2.52, 10.11, 6.67], [-1.23, 9.39, 6.67], [-1.26, 9.38, 9.99], [2.49, 10.1, 9.99], [2.5, 10.11, 13.36], [-1.25, 9.39, 13.36], [-1.25, 9.39, 16.6], [2.5, 10.11, 16.6], [2.54, 10.15, 19.92], [-1.22, 9.43, 19.92], [-1.18, 9.48, 23.21], [2.57, 10.2, 23.26], [1.27, 12.28, 6.67], [2.52, 11.56, 6.67], [2.49, 11.55, 9.99], [1.24, 12.27, 9.99], [1.25, 12.28, 13.36], [2.5, 11.56, 13.36], [2.5, 11.56, 16.6], [1.25, 12.28, 16.6], [1.28, 12.32, 19.93], [2.54, 11.6, 19.93], [2.57, 11.65, 23.27], [1.32, 12.37, 23.3], [2.13, 10.21, 43.7], [-1.62, 8.91, 42.78], [2.14, 7.6, 41.87], [2.13, 10.21, 41.11], [0.86, 8.93, 40.15], [2.14, 7.65, 39.17], [2.14, 10.25, 38.55], [-1.63, 8.94, 37.55], [2.13, 7.64, 36.53], [2.13, 10.24, 36.0], [0.87, 8.94, 34.98], [2.13, 7.64, 33.96], [2.13, 10.24, 33.43], [-1.63, 8.94, 32.41], [2.18, 7.58, 31.42], [2.19, 10.19, 30.79], [0.88, 8.92, 29.83], [2.36, 7.84, 28.9], [2.54, 10.7, 27.97], [-1.03, 9.58, 27.1], [2.68, 8.26, 26.21], [-0.37, 2.41, 43.7], [0.88, 1.11, 42.78], [2.14, 12.81, 41.87], [-0.37, 2.41, 41.11], [3.36, 1.13, 40.15], [2.14, 12.85, 39.17], [-0.36, 2.45, 38.55], [0.87, 1.14, 37.55], [2.13, 12.84, 36.53], [-0.38, 2.43, 36.0], [3.37, 1.14, 34.98], [2.13, 12.84, 33.96], [-0.38, 2.44, 33.43], [0.87, 1.14, 32.41], [2.18, 12.78, 31.42], [-0.31, 2.39, 30.79], [3.38, 1.12, 29.83], [4.86, 0.04, 28.91], [0.04, 2.9, 27.97], [1.47, 1.78, 27.1], [0.18, 0.46, 26.22], [-0.37, 12.81, 43.7], [0.88, 11.51, 42.78], [-0.37, 10.21, 41.87], [-0.37, 12.81, 41.11], [-1.64, 11.53, 40.15], [-0.37, 10.25, 39.17], [-0.36, 12.85, 38.55], [0.87, 11.54, 37.55], [-0.38, 10.24, 36.53], [-0.38, 12.84, 36.0], [-1.63, 11.54, 34.98], [-0.38, 10.24, 33.96], [-0.38, 12.84, 33.43], [0.87, 11.54, 32.41], [-0.32, 10.18, 31.43], [-0.31, 12.79, 30.78], [-1.62, 11.52, 29.83], [-0.15, 10.44, 28.91], [2.55, 0.3, 27.97], [1.47, 12.18, 27.1], [0.17, 10.86, 26.22], [-0.37, 7.61, 43.7], [0.88, 6.31, 42.78], [-0.37, 5.0, 41.87], [-0.37, 7.61, 41.11], [3.36, 6.33, 40.15], [-0.37, 5.04, 39.17], [-0.36, 7.65, 38.55], [0.87, 6.34, 37.55], [-0.38, 5.04, 36.53], [-0.38, 7.63, 36.0], [3.37, 6.34, 34.98], [-0.38, 5.04, 33.96], [-0.38, 7.64, 33.43], [0.87, 6.34, 32.41], [-0.32, 4.98, 31.43], [-0.31, 7.59, 30.78], [3.38, 6.32, 29.83], [-0.15, 5.24, 28.91], [0.04, 8.1, 27.97], [1.48, 6.98, 27.1], [0.18, 5.66, 26.21], [2.13, 5.01, 43.7], [3.38, 3.71, 42.78], [2.14, 2.4, 41.87], [2.13, 5.01, 41.11], [0.86, 3.73, 40.15], [2.14, 2.44, 39.17], [2.14, 5.05, 38.55], [3.37, 3.74, 37.55], [2.13, 2.44, 36.53], [2.13, 5.03, 36.0], [0.87, 3.74, 34.98], [2.13, 2.44, 33.96], [2.13, 5.04, 33.43], [3.37, 3.74, 32.41], [2.18, 2.38, 31.43], [2.19, 4.99, 30.79], [0.88, 3.72, 29.83], [2.35, 2.64, 28.91], [2.54, 5.5, 27.97], [3.98, 4.38, 27.1], [2.67, 3.06, 26.22]], "largest_force_eV_per_A": 0.054}, "run_times": ["structure search with the learned potential PET-MAD and D3 (249 atoms): 944 s on 16 vCPUs (Intel Xeon).", "r²SCAN+rVV10 potentials and edges of a bulk crystal in our DFT code, 2 runs (4 to 6 atoms): 3 to 4 s each on 16 vCPUs (AMD EPYC).", "HSE06 band edges of a bulk crystal in our DFT code, 2 runs (4 to 6 atoms): 4 to 7 s each on 16 vCPUs (AMD EPYC).", "r²SCAN+rVV10 relaxation of a slab in our DFT code, 3 runs (105 to 249 atoms): 48 to 820 s each on 16 vCPUs (AMD EPYC).", "r²SCAN+rVV10 single point of a slab in our DFT code, 3 runs (105 to 249 atoms): 31 to 270 s each on 16 vCPUs (AMD EPYC)."]}